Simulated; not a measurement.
{"formula": "Bi6Ti3TeO18", "space_group": "P1", "property": "Bader charges", "method": {"name": "r²SCAN, with Bader's analysis of the density", "program": "our DFT code", "known_error": "In our tests on over 100 crystals, our DFT code's and VASP's mean charges of an element differed by 0.01 e in the median, and by about 0.3 e at most, in perchlorates, where our DFT code's match a calculation with all the electrons."}, "notes": ["Sites are numbered by element in the order of the structure's list, and are given only where an element's atoms differ by 0.05 e or more.", "A Bader charge is not an oxidation state: in a salt it's usually smaller, and in an alloy it also counts how the atoms share the space.", "Our own script averages the atoms' charges, and gives any maximum of the density on a bond between two like atoms of a non-metal or metalloid to those atoms.", "The values leave out spin–orbit coupling."], "values": {"mean_charges_e": {"Bi": 2.0, "Ti": 2.31, "Te": 3.46, "O": -1.24}, "charges_of_unlike_sites_e": {"Ti1": 2.35, "Ti2": 2.29, "Ti3": 2.28, "O1": -1.19, "O2": -1.28, "O3": -1.26, "O4": -1.23, "O5": -1.23, "O6": -1.29, "O7": -1.28, "O8": -1.16, "O9": -1.26, "O10": -1.27, "O11": -1.26, "O12": -1.26, "O13": -1.28, "O14": -1.23, "O15": -1.23, "O16": -1.27, "O17": -1.16, "O18": -1.25}, "mean_basin_volumes_Å3": {"Bi": 17.8, "Ti": 7.2, "Te": 8.4, "O": 12.8}}, "structure": {"cell": {"a": 5.355, "b": 5.39, "c": 13.001, "alpha": 90.06, "beta": 101.88, "gamma": 90.17}, "sites": [["Bi", "1a", 0, 0, 0], ["Bi", "1a", 0.069, 0.4882, 0.2043], ["Bi", "1a", 0.2771, 0.4822, 0.6084], ["Bi", "1a", 0.4698, 0.5054, 0.0008], ["Bi", "1a", 0.6044, -0.0001, 0.2019], ["Bi", "1a", 0.7654, 0.0079, 0.6141], ["Ti", "1a", 0.1909, 0.0474, 0.4177], ["Ti", "1a", 0.3586, 0.0377, 0.7761], ["Ti", "1a", 0.8703, 0.5439, 0.7802], ["Te", "1a", 0.6909, 0.5577, 0.4242], ["O", "1a", 0.0495, 0.0741, 0.2794], ["O", "1a", 0.0679, 0.281, 0.7287], ["O", "1a", 0.1135, 0.7778, 0.7322], ["O", "1a", 0.2752, 0.2644, 0.098], ["O", "1a", 0.287, 0.7645, 0.0971], ["O", "1a", 0.3372, 0.0809, 0.5824], ["O", "1a", 0.3895, 0.3635, 0.4119], ["O", "1a", 0.3886, 0.0427, 0.9122], ["O", "1a", 0.4837, 0.8557, 0.4077], ["O", "1a", 0.5686, 0.3401, 0.7514], ["O", "1a", 0.6441, 0.84, 0.7543], ["O", "1a", 0.6802, 0.5479, 0.2782], ["O", "1a", 0.6973, 0.5858, 0.5755], ["O", "1a", 0.7744, 0.2676, 0.0978], ["O", "1a", 0.7858, 0.7655, 0.0991], ["O", "1a", 0.9228, 0.287, 0.4628], ["O", "1a", 0.9734, 0.5407, 0.9157], ["O", "1a", 0.9861, 0.7785, 0.452]], "relaxed_in": "r²SCAN", "starting_structure": "a guess, made by putting other elements into another crystal's structure, and relaxing or resizing it with learned potentials"}, "ground_state": {"method": "r²SCAN", "program": "our DFT code", "energy_above_hull_meV_per_atom": 0, "magnetic_order": "none"}, "notes_on_the_results": {"notes": ["The remaining notes are on the crystal's structure and ground state.", "Without spin–orbit coupling, a wide gap in r²SCAN of an oxide of Bi is typically within about 10% of the measured edge of absorption."]}, "run_times": {"this_property": ["Our DFT code, r²SCAN single point with Bader charges (28 atoms, 112 k-points): 33 s on 16 vCPUs (AMD EPYC)."]}}